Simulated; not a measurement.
{"property": "how strain changes a point defect's energies", "host": "monoclinic ZrO2", "formula": "ZrO2", "defect": "C on a site of O paired with Ga on a site of Zr", "symbol": "C_O–Ga_Zr", "method": "Plane-wave PAW DFT, in a supercell of 144 sites with one k-point away from Γ, Gaussian smearing of 0.01 eV and no symmetry, at 0 K and without vibrations, dispersion or spin–orbit coupling. Each charge starts from its own lowest site, structure and spin, which a search of many sites, rebonded shapes and random moves had found in r²SCAN and HSE06, without strain and with an older build. HSE06 relaxed the atoms to 0.005 eV/Å without strain, and to 0.01 at each strain of the series. DD-r²SCAN and r²SCAN each moved the atoms again, without strain. Each method has its own lattice and elastic constants, and its cutoff's middle is 510 eV in HSE06, 570 eV in DD-r²SCAN and 570 eV in r²SCAN. DD-r²SCAN is a dielectric-dependent global hybrid on r²SCAN, whose 20.6% of exact exchange is the inverse of r²SCAN's optical permittivity. Each relaxed cell was searched for lower electronic states, with an open shell's net spin held. A strained one starts from the unstrained structure and magnetic order, so another form may come lower under strain. Dipoles come from the stress less the perfect supercell's, averaged over the defect's own symmetry. Charged formation energies have Kumagai and Oba's correction, with r²SCAN's static permittivity and its slope in the strain. Their dipoles take the band edge's own slope, in place of the program's estimated offset.", "known_error": "Against measurements, and as a share of their mean size, HSE06 missed the volumes of 12 dopants in Si, Ge, GaAs and diamond by 20% on average, the pressure shifts of 16 levels in Si, Ge, GaAs and InP by 19%, and the traceless dipoles of 6 defects in Si and diamond by 26%, with every clear sign right. Most of those levels' shifts are largely the band's own. No other host was checked, and so no oxide or nitride.", "definitions": "Strain and stress are positive in tension. The conventional cell's a lies along x and its b in the plane of x and y, and tensors are listed as xx, yy, zz, yz, xz and xy. The elastic dipole is minus the formation energy's slope in the strain, with the atoms' chemical potentials fixed. The relaxation volume is that energy's slope in the pressure, where 1 Å³ is 6.24 meV/GPa. It's the crystal's change of volume at a fixed number of sites. An atom's listed neighbours are only its nearest, and may leave out bonds that are over about a tenth longer. A charged defect's values depend on where its electrons go, and have the Fermi level tied to the valence band's top unless they name the conduction band. Where a strain splits either edge, dipoles and slopes take its mean, while the series takes the highest valence state and the lowest conduction one. Under biaxial strain the crystal is a film on the named plane with a free face, and under uniaxial stress a bar along the named direction with free sides, both by linear elasticity. The values hold only for the printed form and its copies under the host's symmetry. Any form on an unlike site or along an unlike bond wasn't strained, though it can lie close in energy and have slopes of the other sign.", "notes": ["By the search it can also take the charge +3 and +5, at which it wasn't strained.", "All the methods share a supercell and k-point that needn't have the host's symmetry. Where an unpaired electron has nearly equal orbitals to choose from, that can pick one or turn the dipole."], "host_crystal": {"space_group": "P2_1/c", "a_b_c_Å": {"HSE06": [5.15, 5.197, 5.323], "DD-r²SCAN": [5.135, 5.199, 5.305], "r²SCAN": [5.153, 5.225, 5.33]}, "β_in_HSE06_degrees": 99.6, "volume_per_atom_Å3": {"HSE06": 11.71, "DD-r²SCAN": 11.65, "r²SCAN": 11.8}, "bulk_modulus_GPa": {"HSE06": 203, "DD-r²SCAN": 185, "r²SCAN": 176}, "elastic_constants_in_HSE06_GPa": {"C11": 344, "C12": 177, "C13": 107, "C15": 45, "C22": 393, "C23": 170, "C25": -6, "C33": 293, "C35": 1, "C44": 87, "C46": -10, "C55": 92, "C66": 130}, "band_gap_eV": {"HSE06": 5.3, "DD-r²SCAN": 6.02, "r²SCAN": 4.15}, "gap_under_pressure_meV_per_GPa": {"HSE06": -3.6, "DD-r²SCAN": 1.9, "r²SCAN": 0.8}, "dipole_to_add_per_unit_charge_for_the_conduction_band_in_HSE06_eV": [0.1, 3.7, -3.5, 0.0, -2.1, 0.0]}, "states": [{"charge": 2, "net_spin_μB": 1, "structure_in_HSE06": {"point_group_within_0.04_Å": "1", "in_words": "One C lies between the sites, with 2 O at 1.33 Å and 1 Ga at 1.90 Å. One Ga has 1 C at 1.90 Å and 4 O at 1.93 to 2.03 Å, and lies 0.69 Å from a site of Zr, which in the perfect crystal has 7 neighbours at a mean 2.15 Å. A site of O, which in the perfect crystal has 3 neighbours at a mean 2.08 Å, is empty, with 2 Zr at 2.23 Å and 1 Ga at 2.55 Å from its middle. The host's other largest moves are O by 0.57 Å and O by 0.31 Å. The largest moments, in μB, are 0.36 on C, 0.18 on Zr, 0.12 on O and 0.10 on O.", "nearest_atoms_Å": ["C -0.76 -0.01 0.56", "Ga 1.09 0.41 0.70", "O -1.67 0.97 0.52", "O -1.03 -1.09 1.28", "O 1.22 1.76 2.08", "O 1.61 1.81 -0.56", "O 1.97 -0.88 -0.43", "O 1.56 -0.80 2.26", "Zr 1.00 -2.03 -2.03", "Zr -2.23 0.71 -1.57"]}, "Bader_charges_and_volumes_in_HSE06": "C +0.78 e and 9.7 Å³; Ga +1.85 e and 8.0 Å³; the perfect host's O -1.36 e and 12.7 Å³; the perfect host's Zr +2.73 e and 9.8 Å³", "elastic_dipole_eV": {"HSE06": [9.7, 4.6, 0.2, 0.5, 1.8, 0.4], "DD-r²SCAN": [7.8, 3.8, -3.4, 0.4, 2.1, 0.7], "r²SCAN": [7.9, 4.1, -2.7, 0.3, 2.0, 0.8]}, "relaxation_volume_Å3": {"HSE06": 3.3, "DD-r²SCAN": 0.7, "r²SCAN": 1.3}, "relaxation_volume_with_the_Fermi_level_at_the_conduction_band_Å3": {"HSE06": 2.2, "DD-r²SCAN": 1.4, "r²SCAN": 1.5}, "slopes_of_the_formation_energy": {"meV_per_%_of_biaxial_strain": {"(0 0 1)": {"HSE06": -134, "DD-r²SCAN": -143, "r²SCAN": -140}}, "meV_per_%_of_strain_under_uniaxial_stress": {"[1 0 0]": {"HSE06": -69, "DD-r²SCAN": -50, "r²SCAN": -52}}}}, {"charge": 1, "net_spin_μB": 0, "structure_in_HSE06": {"point_group_within_0.1_Å": "1", "in_words": "One C lies between the sites, with 2 O at 1.42 to 1.43 Å and 1 Ga at 1.89 Å. One Ga has 1 C at 1.89 Å and 4 O at 1.93 to 2.04 Å, and lies 0.63 Å from a site of Zr, which in the perfect crystal has 7 neighbours at a mean 2.15 Å. A site of O, which in the perfect crystal has 3 neighbours at a mean 2.08 Å, is empty, with 2 Zr at 2.13 to 2.18 Å and 1 Ga at 2.52 Å from its middle. The host's other largest moves are O by 0.51 Å.", "nearest_atoms_Å": ["C -0.73 -0.06 0.38", "Ga 1.04 0.44 0.79", "O -1.60 1.04 0.60", "O -0.97 -1.12 1.31", "O 1.23 1.79 2.17", "O 1.65 1.85 -0.47", "O 2.03 -0.85 -0.33", "O 1.58 -0.77 2.34", "Zr -2.13 0.68 -1.39", "Zr 0.98 -1.97 -1.91"]}, "Bader_charges_and_volumes_in_HSE06": "C +0.21 e and 10.8 Å³; Ga +1.78 e and 8.3 Å³", "elastic_dipole_eV": {"HSE06": [10.2, 0.2, -5.3, 1.0, 1.5, 2.4], "DD-r²SCAN": [9.0, -0.8, -7.3, 0.9, 1.7, 3.0], "r²SCAN": [9.1, -0.4, -6.2, 0.8, 1.7, 2.8]}, "relaxation_volume_Å3": {"HSE06": 1.1, "DD-r²SCAN": -0.6, "r²SCAN": 0.0}, "relaxation_volume_with_the_Fermi_level_at_the_conduction_band_Å3": {"HSE06": 0.5, "DD-r²SCAN": -0.3, "r²SCAN": 0.1}, "slopes_of_the_formation_energy": {"meV_per_%_of_biaxial_strain": {"(0 0 1)": {"HSE06": -148, "DD-r²SCAN": -150, "r²SCAN": -143}}, "meV_per_%_of_strain_under_uniaxial_stress": {"[1 0 0]": {"HSE06": -101, "DD-r²SCAN": -87, "r²SCAN": -86}}}}, {"charge": -3, "net_spin_μB": 0, "structure_in_HSE06": {"point_group_within_0.1_Å": "1", "in_words": "One Ga has 3 O at 1.89 to 2.06 Å and 1 C at 1.95 Å, and lies 0.37 Å from a site of Zr, which in the perfect crystal has 7 neighbours at a mean 2.15 Å. One C has 1 Ga at 1.95 Å and 3 Zr at 2.17 to 2.21 Å, and lies 0.18 Å from a site of O, which in the perfect crystal has 4 neighbours at a mean 2.21 Å. The host's other largest moves are O by 0.38 Å.", "nearest_atoms_Å": ["Ga -0.45 -0.59 -0.63", "C 0.47 0.59 0.62", "O -2.02 0.39 -1.04", "O -1.29 -2.19 0.03", "O -0.85 -1.33 -2.50", "Zr 2.03 1.76 -0.31", "Zr -0.51 2.16 1.81", "Zr 1.62 -0.33 2.27", "O 1.17 -2.05 1.12"]}, "Bader_charges_and_volumes_in_HSE06": "Ga +1.77 e and 9.0 Å³; C -1.79 e and 15.4 Å³", "elastic_dipole_eV": {"HSE06": [20.4, 3.7, 3.7, -2.7, -0.2, -4.6], "DD-r²SCAN": [22.8, 2.6, 9.0, -2.9, -1.0, -4.9], "r²SCAN": [21.5, 2.3, 8.3, -2.8, -0.6, -4.7]}, "relaxation_volume_Å3": {"HSE06": 8.2, "DD-r²SCAN": 13.2, "r²SCAN": 12.8}, "relaxation_volume_with_the_Fermi_level_at_the_conduction_band_Å3": {"HSE06": 10.0, "DD-r²SCAN": 12.2, "r²SCAN": 12.4}, "slopes_of_the_formation_energy": {"meV_per_%_of_biaxial_strain": {"(0 0 1)": {"HSE06": -206, "DD-r²SCAN": -165, "r²SCAN": -156}}, "meV_per_%_of_strain_under_uniaxial_stress": {"[1 0 0]": {"HSE06": -185, "DD-r²SCAN": -219, "r²SCAN": -205}}}}], "levels": [{"transition": "(+2/+1)", "above_the_valence_band_eV": {"HSE06": 3.19, "DD-r²SCAN": 3.61, "r²SCAN": 2.45}, "growth_of_its_distance_from_the_valence_band_meV_per_GPa": {"HSE06": -14, "DD-r²SCAN": -8, "r²SCAN": -8}, "growth_of_its_distance_from_the_conduction_band_meV_per_GPa": {"HSE06": 11, "DD-r²SCAN": 10, "r²SCAN": 9}}, {"transition": "(+1/-3)", "notes": ["These charges' lowest forms are different centres, on unlike sites, along unlike axes or with their parts exchanged. So this level and its shifts hold only if the defect can move from one to the other."], "above_the_valence_band_eV": {"HSE06": 3.49, "DD-r²SCAN": 3.85, "r²SCAN": 2.67}, "growth_of_its_distance_from_the_valence_band_meV_per_GPa": {"HSE06": 11, "DD-r²SCAN": 21, "r²SCAN": 20}, "growth_of_its_distance_from_the_conduction_band_meV_per_GPa": {"HSE06": -15, "DD-r²SCAN": -20, "r²SCAN": -19}}], "agreement_of_the_methods": "Each of the defect's volumes and slopes has 3 methods. Of the 15 that aren't close to zero, they differ on the sign of 1 (the volume of the charge +1), and their range is a median 24% of the largest size. They agree on the order of the charges' volumes.", "series_in_HSE06": {"hydrostatic_pressure": {"volume_change_%": [-1.5, 0.0, 1.5], "pressure_GPa": [2.91, 0.0, -3.05], "band_gap_eV": [5.294, 5.296, 5.311], "charge_+2": {"change_in_formation_energy_meV": [41, 0, -87], "the_same_at_the_conduction_band_meV": [37, 0, -58], "mean_distance_from_C_to_its_2_nearest_O_Å": [1.329, 1.33, 1.331], "mean_distance_from_Ga_to_its_1_nearest_C_Å": [1.898, 1.903, 1.909]}, "charge_+1": {"change_in_formation_energy_meV": [9, 0, -36], "the_same_at_the_conduction_band_meV": [7, 0, -21], "mean_distance_from_C_to_its_2_nearest_O_Å": [1.42, 1.421, 1.423], "mean_distance_from_Ga_to_its_1_nearest_C_Å": [1.884, 1.891, 1.899]}, "charge_-3": {"change_in_formation_energy_meV": [194, 0, -140], "mean_distance_from_Ga_to_its_3_nearest_O_Å": [1.959, 1.96, 1.962], "mean_distance_from_C_to_its_1_nearest_Ga_Å": [1.941, 1.946, 1.952]}, "(+2/+1)_above_the_valence_band_eV": [3.156, 3.188, 3.24], "(+1/-3)_between_different_centres_above_the_valence_band_eV": [3.535, 3.489, 3.463]}, "biaxial_strain_on_(0 0 1)": {"strain_%": [-2.0, -1.0, 0.0, 1.0, 2.0], "stress_GPa": [-8.19, -4.09, 0.0, 3.97, 7.74], "volume_change_per_unit_strain": 1.05, "band_gap_eV": [5.553, 5.396, 5.296, 5.226, 5.17], "rise_of_the_valence_top_beyond_its_mean_slope_meV": [-42, -12, 0, -10, -36], "charge_+2": {"change_in_formation_energy_meV": [200, 111, 0, -151, -338], "the_same_at_the_conduction_band_meV": [714, 311, 0, -291, -590], "mean_distance_from_C_to_its_2_nearest_O_Å": [1.324, 1.327, 1.33, 1.332, 1.335], "mean_distance_from_Ga_to_its_1_nearest_C_Å": [1.885, 1.894, 1.903, 1.912, 1.921]}, "charge_+1": {"change_in_formation_energy_meV": [264, 137, 0, -159, -338], "the_same_at_the_conduction_band_meV": [521, 237, 0, -230, -465], "mean_distance_from_C_to_its_2_nearest_O_Å": [1.416, 1.419, 1.421, 1.424, 1.427], "mean_distance_from_Ga_to_its_1_nearest_C_Å": [1.874, 1.882, 1.891, 1.9, 1.909]}, "charge_-3": {"change_in_formation_energy_meV": [462, 225, 0, -200, -380], "mean_distance_from_Ga_to_its_3_nearest_O_Å": [1.977, 1.962, 1.96, 1.961, 1.963], "mean_distance_from_C_to_its_1_nearest_Ga_Å": [1.953, 1.944, 1.946, 1.951, 1.958]}, "(+2/+1)_above_the_valence_band_eV": [3.252, 3.214, 3.188, 3.18, 3.188], "(+1/-3)_between_different_centres_above_the_valence_band_eV": [3.538, 3.511, 3.489, 3.479, 3.478]}, "uniaxial_stress_along_[1 0 0]": {"strain_%": [-1.0, 0.0, 1.0], "stress_GPa": [-2.3, 0.0, 2.43], "volume_change_per_unit_strain": 0.47, "band_gap_eV": [5.296, 5.296, 5.285], "charge_+2": {"change_in_formation_energy_meV": [64, 0, -79], "the_same_at_the_conduction_band_meV": [63, 0, -101], "mean_distance_from_C_to_its_2_nearest_O_Å": [1.329, 1.33, 1.331], "mean_distance_from_Ga_to_its_1_nearest_C_Å": [1.9, 1.903, 1.906]}, "charge_+1": {"change_in_formation_energy_meV": [97, 0, -107], "the_same_at_the_conduction_band_meV": [97, 0, -118], "mean_distance_from_C_to_its_2_nearest_O_Å": [1.421, 1.421, 1.422], "mean_distance_from_Ga_to_its_1_nearest_C_Å": [1.887, 1.891, 1.896]}, "charge_-3": {"change_in_formation_energy_meV": [189, 0, -186], "mean_distance_from_Ga_to_its_3_nearest_O_Å": [1.966, 1.96, 1.955], "mean_distance_from_C_to_its_1_nearest_Ga_Å": [1.946, 1.946, 1.945]}, "(+2/+1)_above_the_valence_band_eV": [3.221, 3.188, 3.161], "(+1/-3)_between_different_centres_above_the_valence_band_eV": [3.512, 3.489, 3.469]}}, "run_times": ["HSE06 relaxation and search for lower states of the perfect supercell, in the DFT code (144 atoms): 37 s on one H200.", "HSE06 relaxation and search for lower states, in the DFT code, 3 runs (144 atoms): 34 to 41 s each on one H100.", "HSE06 relaxations and searches for lower states under strain of the perfect supercell, in the DFT code, 2 runs (144 atoms): 54 to 107 s each on one H100.", "HSE06 relaxations and searches for lower states under strain of the perfect supercell, in the DFT code (144 atoms): 51 s on one H200.", "HSE06 relaxations and searches for lower states under strain, in the DFT code, 3 runs (144 atoms): 185 to 280 s each on one H100.", "DD-r²SCAN relaxation and search for lower states of the perfect supercell, in the DFT code (144 atoms): 49 s on one H200.", "DD-r²SCAN relaxation and search for lower states, in the DFT code, 3 runs (144 atoms): 46 to 59 s each on one H100.", "r²SCAN relaxation and search for lower states of the perfect supercell, in the DFT code (144 atoms): 147 s on 8 vCPUs (AMD EPYC).", "r²SCAN relaxation and search for lower states, in the DFT code, 3 runs (144 atoms): 290 to 332 s each on 8 vCPUs (AMD EPYC 9755)."]}